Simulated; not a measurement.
{"material": "Im-3m Fe(110) on Ia-3 Sc₂O₃(110)", "family": "metals on semiconductors and insulators", "design": {"substrate": "Sc2O3", "film": "Fe", "fit": 1}, "method": "One abrupt interface between two stoichiometric slabs in vacuum, at 0 K, with the film strained to the substrate. Indices are on the axes of each space group's standard setting. Each crystal was relaxed beforehand in r²SCAN+rVV10 in VASP. The learned potential PET-MAD ranked its faces and endings, and with D3 chose the arrangement, and but for magnetic metals and some other magnets set the film's thinning and inner displacements and each slab's far face, which DFT holds as they are. r²SCAN+rVV10 in our DFT code (PAW, 480 eV, dipole correction) relaxed up to 6 Å on each side of the interface, and the same atoms of each slab alone, for up to three pairs of endings. The values are those of the pair with the highest work of separation less the cost of its two cuts, which is the potential's less what the bare slabs gain in DFT. Band edges are those of the unstrained bulk crystals in HSE06, plus any spin–orbit shift from r²SCAN in VASP, lined up by the atoms' potentials in each slab's middle, and followed to the interface along any field there.", "check_against_measurements": {"summary": "The barriers were compared with published measurements on 249 pairs, whatever face was measured and with a pair's two barriers related by its measured gap, and were 0.45 eV off for electrons and 0.53 for holes (root mean square), with the largest misses on wide gaps. Their differences between two substrates under one metal beat predicting none, though for electrons only narrowly without the gaps of over 5 eV, but those between two metals on one substrate didn't: they were 0.44 eV off against 0.38, though 70% of those measured at 0.2 eV or more had the right sign. The works were compared with those of 62 pairs, mostly from liquid drops on ceramics or glass and then raised by 28% (the median by which the solid metals' calculated surface energies exceed their liquids' measured surface tensions), and were 0.76 J/m² too high on average, most of all on nitrides, SiC and diamond, and their differences were worse than predicting none (1.04 against 0.54 J/m²). The dipole is unchecked. Where two metals' barriers were calculated to differ by 0.65 eV or more, the measured difference was typically a third of that, so a ranking of metals is the calculation's, and may not hold in real contacts. The 25 electron barriers that were calculated at 0.6 eV or less, with 1.5 eV or more for holes, were 0.5 eV too low on average. About a fifth of the library was added after this comparison: most of its magnets, ordered alloys and semimetals, every crystal of over 24 atoms, and those with Pr, Nd or a noble gas. Eleven electron barriers with those metals, seven of them Cr's, were then 0.77 eV off, or 0.43 without Cr on BN, which was 2.2 eV too low. Three more were stopped unfinished.", "properties": {"electron barrier": {"bar": "missed, with an error in a change of substrate of 0.63 eV, against a bar of 0.40 and 1.31 for predicting no change", "least_change_taken_as_resolved": "0.65 eV"}, "hole barrier": {"bar": "missed, with an error in a change of substrate of 0.80 eV, against a bar of 0.40 and 1.71 for predicting no change", "least_change_taken_as_resolved": "0.8 eV"}}, "failed": {"a barrier's change between two metals on one substrate": "an error of 0.44 eV, against a bar of 0.40 and 0.38 for predicting no change", "work of separation": "an error in a change of 1.04 J/m², against a bar of 0.45 and 0.54 for predicting no change"}}, "known_limit": "Against measurements of liquid metals on crystals with a gap, this method's works of separation did worse than predicting no change. They are those of ideal, clean faces, and can be many times the measured ones, above all on diamond, SiC and nitrides.", "warnings": ["Only those faces of Sc₂O₃ that have small cells were tried, so it may have one of lower energy.", "Nothing tests how far the two crystals would react in time, or whether this interface could be grown. Other faces, endings or oxygen contents can give very different values."], "substrate": {"formula": "Sc2O3", "space_group": "Ia-3", "lattice_lengths_A": [9.841, 9.841, 9.841], "face": "(110)", "cells_in_the_ending": 1, "outer_planes_before_relaxing": "ScO₃, Sc₃O₂ at 0.4 Å, O at 0.6 Å, Sc₃O₃ at 2.0 Å", "on_the_relaxed_bare_face": "each element's outermost atom lies at a depth of 0.0 Å for O and 0.3 Å for Sc", "hse06_gap_eV": 5.69, "r2scan_rvv10_gap_without_spin_orbit_coupling_eV": 4.42, "spin_orbit_coupling_included": false, "bare_ionisation_energy_eV": 6.65, "bare_electron_affinity_eV": 0.97}, "film": {"formula": "Fe", "space_group": "Im-3m", "lattice_lengths_A": [2.855, 2.855, 2.855], "face": "(110)", "cells_in_the_ending": 1, "outer_planes_before_relaxing": "Fe, Fe at 2.0 Å", "note": "The lattice lengths are the unstrained crystal's, and the bare levels the strained film's.", "bare_work_function_eV": 5.05}, "fit": "12 cells of Fe(110) on 1 of Sc₂O₃(110), with [001] along [1-1-1], in 68.5 Å² and 192 atoms; the film is strained by −0.5% and −0.5% in the plane and +0.5% along its normal", "values": {"electron_barrier_eV": 1.85, "hole_barrier_eV": 3.83, "work_of_separation_J_per_m2": 1.53, "shortest_distance_across_A": 1.94, "interface_dipole_eV": 2.23}, "standard_errors": {"electron_barrier_eV": 0.02, "hole_barrier_eV": 0.02, "interface_dipole_eV": 0.06, "shortest_distance_across_A": 0.01}, "definitions": {"electron_barrier_eV": "The substrate's conduction edge less the Fermi level.", "hole_barrier_eV": "The Fermi level less the substrate's valence edge.", "work_of_separation_J_per_m2": "The energy to part the interface into two relaxed slabs, with the film still strained.", "shortest_distance_across_A": "The shortest distance between an atom of the substrate and one of the film.", "interface_dipole_eV": "How far joining raises the film's levels against the substrate's, from where a common vacuum level puts them.", "standard_errors": "Rough allowances for tied endings, a field in a slab, charge in r²SCAN's bands or a semimetal's gap on the k-mesh. They aren't statistical, and leave out the method's own error."}, "search": ["the learned potential PET-MAD, with D3's dispersion, relaxed 32 placings of 2 pairs of endings, and has a work of separation of 1.89 J/m² for this one", "Sc₂O₃ ends, before relaxing and in one cell of its face, in ScO₃, Sc₃O₂ at 0.4 Å, O at 0.6 Å, Sc₃O₃ at 2.0 Å", "the potential has no spin, and was given Cr in place of Fe", "in the search, ferromagnetic Fe kept its bulk's structure throughout"], "other_endings": ["in the same DFT with Sc₂O₃ ending in Sc₃O₃, ScO₃ at 0.4 Å, ScO₃ at 1.8 Å, Sc₃O₂ at 2.1 Å, which ranks 0.00 J/m² behind: electron barrier 1.88 eV, hole barrier 3.80 eV, dipole +2.35 eV and work of separation 1.53 J/m², with a bare ionisation energy of 6.50 eV for Sc₂O₃ and Fe–O nearest across (its joined cell's furthest atom, of Fe, moved 0.42 Å)", "another pair of endings ties with the first, in this ranking or in the potential's alone, so its values could have come first"], "bonding": "shortest distance across 1.94 Å (Fe–O, the film's atom first); contacts within 1.17 times their covalent radii and 0.7 Å of both atoms' shortest: Fe–O 7.3 per nm² at 1.94–2.31 Å, Fe–Sc 11.7 per nm² at 2.58–3.26 Å", "structure": {"cell_A": [[8.523, 0.0, 0.0], [-2.841, 8.035, 0.0], [0.0, 0.0, 44.8]], "symbols": "Sc O O O Sc Sc O O O Sc O Sc O O Sc Sc O Sc O O Sc O O O Sc Sc O O O Sc O Sc O O Sc Sc O Sc O O Sc O O O Sc Sc O O O Sc O Sc O O Sc Sc O Sc O O Sc O O O Sc Sc O O O Sc O Sc O O Sc Sc O Sc O O Sc O O O Sc Sc O O O Sc O Sc O O Sc Sc O Sc O O Sc O O O Sc Sc O O O Sc O Sc O O Sc Sc O Sc O O Fe Fe Fe Fe Fe Fe Fe Fe Fe Fe Fe Fe Fe Fe Fe Fe Fe Fe Fe Fe Fe Fe Fe Fe Fe Fe Fe Fe Fe Fe Fe Fe Fe Fe Fe Fe Fe Fe Fe Fe Fe Fe Fe Fe Fe Fe Fe Fe Fe Fe Fe Fe Fe Fe Fe Fe Fe Fe Fe Fe Fe Fe Fe Fe Fe Fe Fe Fe Fe Fe Fe Fe", "substrate_atoms": 120, "positions_from_the_learned_potential_A": [[4.63, 2.94, 6.65], [0.31, 6.83, 6.52], [0.88, 1.27, 6.53], [5.25, 0.99, 6.61], [7.33, 1.28, 6.83], [1.64, 5.37, 6.81], [4.83, 7.36, 6.89], [6.53, 3.29, 6.84], [3.57, 4.7, 6.69], [-1.62, 7.32, 6.97], [0.82, 4.05, 8.01], [4.08, 0.16, 8.03], [3.53, 2.27, 8.17], [6.37, 5.71, 8.32], [1.43, 2.04, 8.33], [4.32, 6.02, 8.27], [2.2, 6.37, 8.44], [-1.22, 3.91, 8.63], [-0.64, 1.82, 8.7], [2.02, 0.05, 8.69], [1.65, 4.88, 9.9], [4.86, 7.3, 9.95], [4.85, 0.72, 9.93], [3.78, 4.79, 10.02], [4.06, 2.74, 10.14], [-1.64, 6.75, 10.12], [6.09, 3.16, 10.2], [1.9, 2.85, 10.28], [-0.4, 5.02, 10.28], [6.89, 1.13, 10.37], [-0.67, 7.93, 11.51], [4.06, 6.17, 11.59], [1.9, 5.99, 11.59], [-0.41, 2.16, 11.76], [-1.42, 4.02, 11.83], [4.26, 0.0, 11.83], [6.09, 5.88, 11.91], [1.62, 1.87, 12.08], [3.78, 2.05, 12.08], [6.35, 0.1, 12.16], [-1.22, 6.89, 13.33], [6.09, 3.02, 13.41], [3.78, 5.22, 13.42], [-0.41, 4.89, 13.48], [1.62, 5.31, 13.57], [7.31, 1.29, 13.57], [1.9, 3.25, 13.66], [0.82, 7.31, 13.73], [0.82, 0.73, 13.74], [4.06, 3.16, 13.82], [3.66, 8.03, 14.99], [6.9, 4.16, 15.07], [-2.17, 6.26, 15.07], [3.51, 1.68, 15.24], [4.26, 6.03, 15.31], [1.42, 2.01, 15.31], [-0.67, 2.34, 15.39], [1.62, 7.89, 15.56], [2.17, 5.8, 15.56], [4.86, 4.02, 15.64], [7.31, 0.86, 16.8], [2.02, 3.29, 16.89], [-0.82, 4.74, 16.89], [0.94, 0.77, 16.96], [-1.62, 6.74, 17.05], [4.06, 2.73, 17.05], [0.41, 7.17, 17.14], [4.74, 6.84, 17.21], [5.27, 1.0, 17.22], [1.22, 5.17, 17.3], [5.01, 3.92, 18.47], [1.22, 2.15, 18.54], [7.58, 1.97, 18.54], [2.43, 6.17, 18.72], [4.26, 0.0, 18.79], [-1.42, 4.02, 18.79], [3.25, 1.86, 18.87], [4.46, 5.88, 19.04], [-1.9, 6.07, 19.04], [0.67, 4.12, 19.11], [4.46, 2.87, 20.28], [0.41, 7.04, 20.37], [0.94, 1.2, 20.37], [5.27, 0.87, 20.44], [7.31, 1.29, 20.53], [1.62, 5.31, 20.53], [4.74, 7.27, 20.62], [6.5, 3.29, 20.69], [3.66, 4.74, 20.7], [-1.62, 7.17, 20.78], [0.82, 4.01, 22.0], [4.07, 0.13, 21.98], [3.5, 2.24, 21.99], [6.34, 5.68, 22.18], [1.39, 2.01, 22.22], [4.27, 6.03, 22.26], [2.18, 6.37, 22.38], [-1.22, 3.86, 22.49], [7.85, 1.75, 22.56], [2.02, 0.01, 22.54], [1.65, 4.88, 23.8], [4.94, 7.23, 24.01], [4.76, 0.79, 23.89], [3.79, 4.79, 23.9], [4.08, 2.78, 23.83], [-1.58, 6.77, 23.9], [6.1, 3.14, 24.11], [2.0, 2.8, 24.17], [-0.44, 5.03, 24.19], [6.82, 1.08, 24.32], [-0.73, 7.9, 25.26], [3.96, 6.19, 25.6], [1.97, 5.91, 25.53], [-0.54, 2.02, 25.71], [-1.28, 3.91, 25.69], [1.33, 7.8, 25.65], [6.19, 5.48, 26.69], [1.41, 1.66, 25.73], [3.49, 1.57, 26.78], [6.19, 0.05, 26.04], [2.02, 4.01, 38.28], [3.44, 4.01, 36.25], [2.02, 4.01, 34.22], [3.44, 4.01, 32.19], [2.02, 4.01, 30.16], [3.44, 4.01, 28.13], [0.6, 6.02, 38.28], [2.02, 6.02, 36.25], [0.6, 6.02, 34.22], [2.02, 6.02, 32.19], [0.6, 6.02, 30.16], [2.02, 6.02, 28.13], [-0.82, 8.03, 38.28], [0.6, 8.03, 36.25], [-0.82, 8.03, 34.22], [0.6, 8.03, 32.19], [-0.82, 8.03, 30.16], [0.6, 8.03, 28.13], [0.6, 2.0, 38.28], [2.02, 2.0, 36.25], [0.6, 2.0, 34.22], [2.02, 2.0, 32.19], [0.6, 2.0, 30.16], [2.02, 2.0, 28.13], [-0.82, 4.01, 38.28], [0.6, 4.01, 36.25], [-0.82, 4.01, 34.22], [0.6, 4.01, 32.19], [-0.82, 4.01, 30.16], [0.6, 4.01, 28.13], [6.28, 6.02, 38.28], [-0.82, 6.02, 36.25], [6.28, 6.02, 34.22], [-0.82, 6.02, 32.19], [6.28, 6.02, 30.16], [-0.82, 6.02, 28.13], [4.86, 8.03, 38.28], [-2.24, 8.03, 36.25], [4.86, 8.03, 34.22], [-2.24, 8.03, 32.19], [4.86, 8.03, 30.16], [-2.24, 8.03, 28.13], [6.28, 2.0, 38.28], [7.7, 2.0, 36.25], [6.28, 2.0, 34.22], [7.7, 2.0, 32.19], [6.28, 2.0, 30.16], [7.7, 2.0, 28.13], [4.86, 4.01, 38.28], [6.28, 4.01, 36.25], [4.86, 4.01, 34.22], [6.28, 4.01, 32.19], [4.86, 4.01, 30.16], [6.28, 4.01, 28.13], [3.44, 6.02, 38.28], [4.86, 6.02, 36.25], [3.44, 6.02, 34.22], [4.86, 6.02, 32.19], [3.44, 6.02, 30.16], [4.86, 6.02, 28.13], [2.02, 8.03, 38.28], [3.44, 8.03, 36.25], [2.02, 8.03, 34.22], [3.44, 8.03, 32.19], [2.02, 8.03, 30.16], [3.44, 8.03, 28.13], [3.44, 2.0, 38.28], [4.86, 2.0, 36.25], [3.44, 2.0, 34.22], [4.86, 2.0, 32.19], [3.44, 2.0, 30.16], [4.86, 2.0, 28.13]], "relaxed_positions_A": [[4.63, 2.94, 6.65], [0.31, 6.83, 6.52], [0.88, 1.27, 6.53], [5.25, 0.99, 6.61], [7.33, 1.28, 6.83], [1.64, 5.37, 6.81], [4.83, 7.36, 6.89], [6.53, 3.29, 6.84], [3.57, 4.7, 6.69], [-1.62, 7.32, 6.97], [0.82, 4.05, 8.01], [4.08, 0.16, 8.03], [3.53, 2.27, 8.17], [6.37, 5.71, 8.32], [1.43, 2.04, 8.33], [4.32, 6.02, 8.27], [2.2, 6.37, 8.44], [-1.22, 3.91, 8.63], [-0.64, 1.82, 8.7], [2.02, 0.05, 8.69], [1.65, 4.88, 9.9], [4.86, 7.3, 9.95], [4.85, 0.72, 9.93], [3.78, 4.79, 10.02], [4.06, 2.74, 10.14], [-1.64, 6.75, 10.12], [6.09, 3.16, 10.2], [1.9, 2.85, 10.28], [-0.4, 5.02, 10.28], [6.89, 1.13, 10.37], [-0.67, 7.93, 11.51], [4.06, 6.17, 11.59], [1.9, 5.99, 11.59], [-0.41, 2.16, 11.76], [-1.42, 4.02, 11.83], [4.26, 0.0, 11.83], [6.09, 5.88, 11.91], [1.62, 1.87, 12.08], [3.78, 2.05, 12.08], [6.35, 0.1, 12.16], [-1.22, 6.89, 13.33], [6.09, 3.02, 13.41], [3.78, 5.22, 13.42], [-0.41, 4.89, 13.48], [1.62, 5.31, 13.57], [7.31, 1.29, 13.57], [1.9, 3.25, 13.66], [0.82, 7.31, 13.73], [0.82, 0.73, 13.74], [4.06, 3.16, 13.82], [3.66, 8.03, 14.99], [6.9, 4.16, 15.07], [-2.17, 6.26, 15.07], [3.51, 1.68, 15.24], [4.26, 6.03, 15.31], [1.42, 2.01, 15.31], [-0.67, 2.34, 15.39], [1.62, 7.89, 15.56], [2.17, 5.8, 15.56], [4.86, 4.02, 15.64], [7.31, 0.86, 16.8], [2.02, 3.29, 16.89], [-0.82, 4.74, 16.89], [0.94, 0.77, 16.96], [-1.62, 6.74, 17.05], [4.06, 2.73, 17.05], [0.41, 7.17, 17.14], [4.74, 6.84, 17.21], [5.27, 1.0, 17.22], [1.22, 5.17, 17.3], [5.01, 3.92, 18.47], [1.22, 2.15, 18.54], [7.58, 1.97, 18.54], [2.43, 6.17, 18.72], [4.26, 0.0, 18.79], [-1.42, 4.02, 18.79], [3.25, 1.86, 18.87], [4.46, 5.88, 19.04], [-1.9, 6.07, 19.04], [0.67, 4.12, 19.11], [4.46, 2.87, 20.28], [0.41, 7.04, 20.37], [0.94, 1.2, 20.37], [5.27, 0.87, 20.44], [7.31, 1.29, 20.53], [1.62, 5.31, 20.53], [4.74, 7.27, 20.62], [6.5, 3.29, 20.69], [3.66, 4.74, 20.7], [-1.62, 7.17, 20.78], [0.81, 4.02, 21.95], [4.05, 0.15, 22.0], [3.51, 2.23, 22.0], [6.35, 5.7, 22.2], [1.42, 2.0, 22.25], [4.26, 6.03, 22.25], [2.16, 6.36, 22.35], [-1.2, 3.88, 22.5], [7.86, 1.79, 22.53], [2.01, -0.01, 22.56], [1.64, 4.88, 23.77], [4.87, 7.32, 23.84], [4.92, 0.74, 23.77], [3.78, 4.79, 23.86], [4.11, 2.75, 23.99], [-1.64, 6.76, 24.05], [6.14, 3.16, 24.11], [1.94, 2.84, 24.13], [-0.41, 5.04, 24.19], [6.93, 1.17, 24.32], [-0.68, 8.02, 25.27], [4.04, 6.2, 25.4], [1.94, 5.96, 25.54], [-0.38, 2.16, 25.74], [-1.4, 4.06, 25.68], [1.36, 7.97, 25.54], [5.97, 5.75, 25.85], [1.71, 1.82, 25.86], [3.9, 2.03, 25.91], [6.28, 0.08, 26.0], [2.0, 3.79, 38.24], [3.42, 3.79, 36.21], [2.0, 3.79, 34.18], [3.42, 3.78, 32.17], [2.01, 3.8, 30.18], [3.4, 3.89, 28.12], [0.58, 5.8, 38.24], [2.0, 5.8, 36.21], [0.58, 5.8, 34.18], [2.02, 5.79, 32.12], [0.62, 5.82, 30.07], [1.87, 5.78, 27.57], [-0.84, 7.81, 38.24], [0.58, 7.81, 36.21], [-0.84, 7.81, 34.18], [0.61, 7.8, 32.16], [-0.86, 7.8, 30.21], [0.49, 7.8, 28.27], [0.58, 1.78, 38.24], [2.0, 1.78, 36.21], [0.58, 1.78, 34.18], [2.0, 1.77, 32.18], [0.51, 1.77, 30.17], [2.01, 1.86, 28.42], [-0.84, 3.79, 38.24], [0.58, 3.79, 36.21], [-0.84, 3.79, 34.18], [0.58, 3.79, 32.18], [-0.82, 3.81, 30.19], [0.58, 3.8, 28.19], [6.26, 5.8, 38.24], [-0.84, 5.8, 36.21], [6.26, 5.8, 34.18], [-0.84, 5.81, 32.15], [6.24, 5.79, 30.11], [-0.87, 5.72, 28.13], [4.84, 7.81, 38.24], [-2.26, 7.81, 36.21], [4.84, 7.81, 34.18], [-2.29, 7.81, 32.17], [4.83, 7.8, 30.04], [-2.12, 7.86, 28.14], [6.26, 1.78, 38.24], [7.68, 1.78, 36.21], [6.26, 1.78, 34.18], [7.65, 1.78, 32.14], [6.25, 1.76, 29.97], [7.78, 1.8, 27.74], [4.84, 3.79, 38.24], [6.26, 3.79, 36.21], [4.84, 3.79, 34.18], [6.25, 3.8, 32.17], [4.8, 3.8, 30.17], [6.27, 3.67, 28.34], [3.42, 5.8, 38.24], [4.84, 5.8, 36.21], [3.42, 5.8, 34.18], [4.82, 5.8, 32.13], [3.41, 5.82, 29.96], [5.02, 5.74, 27.96], [2.0, 7.81, 38.24], [3.42, 7.81, 36.21], [2.0, 7.81, 34.18], [3.43, 7.8, 32.1], [2.04, 7.81, 30.08], [3.41, 7.82, 27.92], [3.42, 1.78, 38.24], [4.84, 1.78, 36.21], [3.42, 1.78, 34.18], [4.87, 1.78, 32.16], [3.48, 1.76, 30.19], [4.63, 1.85, 27.76]], "largest_force_eV_per_A": 0.058}, "run_times": ["structure search with the learned potential PET-MAD and D3 (192 atoms): 507 s on 16 vCPUs (AMD EPYC).", "r²SCAN+rVV10 potentials and edges of a bulk crystal in our DFT code (40 atoms): 10 s on 16 vCPUs (Intel Xeon).", "HSE06 band edges of a bulk crystal in our DFT code (40 atoms): 41 s on 60 vCPUs (AMD EPYC).", "r²SCAN+rVV10 relaxation of a slab in our DFT code, 8 runs (72 to 192 atoms): 54 to 4,044 s each on 16 vCPUs (AMD EPYC, Intel Xeon).", "r²SCAN+rVV10 single point of a slab in our DFT code, 2 runs (192 atoms): 618 to 804 s each on 60 vCPUs (Intel Xeon).", "r²SCAN+rVV10 single point of a slab in our DFT code, 3 runs (72 to 120 atoms): 109 to 162 s each on 16 vCPUs (AMD EPYC, Intel Xeon)."]}